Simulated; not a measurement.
{"material": "R-3m CsICl₂(10-11) on P-4m2 HgCdTe₂(112) [zincblende (110)]", "family": "junctions of semiconductors and insulators", "design": {"substrate": "HgCdTe2", "film": "CsICl2", "fit": 1}, "method": "One abrupt interface between two stoichiometric slabs in vacuum, at 0 K, with the film strained to the substrate. Indices are on the axes of each space group's standard setting. Each crystal was relaxed beforehand in r²SCAN+rVV10 in VASP. The learned potential PET-MAD ranked its faces and endings, and with D3 chose the arrangement, and but for magnetic metals and some other magnets set the film's thinning and inner displacements and each slab's far face, which DFT holds as they are. r²SCAN+rVV10 in our DFT code (PAW, 480 eV, dipole correction) relaxed up to 6 Å on each side of the interface, and the same atoms of each slab alone, for up to three pairs of endings. The values are those of the pair with the highest work of separation less the cost of its two cuts, which is the potential's less what the bare slabs gain in DFT. Band edges are those of the unstrained bulk crystals in HSE06, plus any spin–orbit shift from r²SCAN in VASP, lined up by the atoms' potentials in each slab's middle, and followed to the interface along any field there.", "check_against_measurements": {"summary": "The valence offsets were compared with published measurements on 103 pairs, whatever face was measured, and the conduction offsets on 40, many of them derived from measured gaps. They were 0.91 and 0.93 eV off (root mean square). Half of the valence offsets were within 0.38 eV, but 19 missed by over 1 eV, and the worst by 3.9 eV. Sorted afterwards, those with a face that is said to be made neutral by a partly filled plane, or with a warning of a field, did no better than predicting no change, and those with a gap of over 6 eV were about 1.2 eV off. The work and the dipole are unchecked. About a fifth of the library was added after this comparison: most of its magnets, ordered alloys and semimetals, every crystal of over 24 atoms, and those with Pr, Nd or a noble gas.", "properties": {"valence offset": {"bar": "missed, with a mean error in a change of 0.92 eV, against a bar of 0.35 and 1.76 for predicting no change", "least_change_taken_as_resolved": "0.95 eV"}, "conduction offset": {"bar": "missed, with a mean error in a change of 0.70 eV, against a bar of 0.35 and 1.42 for predicting no change", "least_change_taken_as_resolved": "0.95 eV"}}}, "warnings": ["Spin–orbit coupling may close or invert HgCdTe₂'s gap, which these edges don't allow for, so they may be out by a few tenths of an eV.", "HgCdTe₂ is a small ordered cell, which stands for a crystal whose mixed atoms are usually disordered. Its gap and band edges may differ from a random one's by a few tenths of an eV.", "Nothing tests how far the two crystals would react in time, or whether this interface could be grown. Other faces, endings or oxygen contents can give very different values."], "caution": "Some of these results are doubtful; see the notes after them.", "substrate": {"formula": "HgCdTe2", "space_group": "P-4m2", "lattice_lengths_A": [4.609, 4.609, 6.555], "face": "(112)", "cells_in_the_ending": 1, "outer_planes_before_relaxing": "HgCdTe₂, HgCdTe₂ at 2.3 Å", "on_the_relaxed_bare_face": "each element's outermost atom lies at a depth of 0.0 Å for Te, 0.8 Å for Hg and 0.9 Å for Cd", "hse06_gap_eV": 0.43, "r2scan_rvv10_gap_without_spin_orbit_coupling_eV": 0.29, "spin_orbit_coupling_included": true, "bare_ionisation_energy_eV": 5.16, "bare_electron_affinity_eV": 4.73}, "film": {"formula": "CsICl2", "space_group": "R-3m", "lattice_lengths_A": [6.236, 6.236, 12.248], "face": "(10-11)", "cells_in_the_ending": 2, "outer_planes_before_relaxing": "I, Cl₂ at 1.0 Å, Cs₂ at 2.5 Å", "on_the_relaxed_bare_face": "each element's outermost atom lies at a depth of 0.0 Å for I, 0.1 Å for Cl and 2.0 Å for Cs", "note": "The lattice lengths are the unstrained crystal's, and the bare levels the strained film's.", "hse06_gap_eV": 3.21, "r2scan_rvv10_gap_without_spin_orbit_coupling_eV": 2.47, "spin_orbit_coupling_included": true, "bare_ionisation_energy_eV": 7.63, "bare_electron_affinity_eV": 4.42}, "fit": "4 cells of CsICl₂(10-11) on 2 of HgCdTe₂(112), with [01-1-1] along [20-1], in 120.5 Å² and 144 atoms; the film is strained by +4.5% and +3.6% in the plane and −1.7% along its normal", "values": {"valence_offset_eV": -1.54, "conduction_offset_eV": 1.23, "work_of_separation_J_per_m2": 0.48, "shortest_distance_across_A": 2.49, "interface_dipole_eV": 0.93, "alignment": "straddling (type I), with the lower conduction edge in HgCdTe₂ and the higher valence edge in HgCdTe₂"}, "standard_errors": {}, "definitions": {"valence_offset_eV": "The film's valence edge less the substrate's.", "conduction_offset_eV": "The film's conduction edge less the substrate's.", "work_of_separation_J_per_m2": "The energy to part the interface into two relaxed slabs, with the film still strained.", "shortest_distance_across_A": "The shortest distance between an atom of the substrate and one of the film.", "interface_dipole_eV": "How far joining raises the film's levels against the substrate's, from where a common vacuum level puts them."}, "search": ["the learned potential PET-MAD, with D3's dispersion, relaxed 64 placings of 2 pairs of endings, and has a work of separation of 0.49 J/m² for this one", "HgCdTe₂ ends, before relaxing and in one cell of its face, in HgCdTe₂, HgCdTe₂ at 2.3 Å", "CsICl₂(10-11) is made neutral by a partly filled outer plane, and ends, before relaxing and in 2 cells of its face, in I, Cl₂ at 1.0 Å, Cs₂ at 2.5 Å", "HgCdTe₂'s indices are on its ordered cell's axes, and its (112) is the (110) face of its parent zincblende"], "other_endings": ["in the same DFT with CsICl₂ ending in Cl, I at 1.0 Å, Cl at 2.1 Å, which ranks 0.37 J/m² behind: valence offset −2.59 eV, conduction offset +0.18 eV, dipole −0.14 eV and work of separation 0.14 J/m², with a bare ionisation energy of 7.61 eV for CsICl₂ and Cl–Cd nearest across (its joined cell's furthest atom, of Cl, moved 2.90 Å; less sure, for a rearranged joined cell and a rearranged bare slab)"], "bonding": "shortest distance across 2.49 Å (Cl–Cd, the film's atom first); contacts within 1.17 times their covalent radii and 0.7 Å of both atoms' shortest: Cl–Cd 1.7 per nm² at 2.49–2.51 Å, Cl–Hg 0.8 per nm² at 2.53 Å, I–Te 1.7 per nm² at 2.72–2.78 Å, Cs–Te 1.7 per nm² at 4.03–4.31 Å", "structure": {"cell_A": [[6.518, 9.244, 0.0], [-6.518, 9.244, 0.0], [0.0, 0.0, 56.0]], "symbols": "Te Hg Cd Te Te Hg Cd Te Te Hg Cd Te Te Hg Cd Te Te Hg Cd Te Te Hg Cd Te Te Hg Cd Te Te Hg Cd Te Te Hg Cd Te Te Hg Cd Te Te Hg Cd Te Te Hg Cd Te Te Hg Cd Te Te Hg Cd Te Te Hg Cd Te Te Hg Cd Te Te Hg Cd Te Te Hg Cd Te Te Hg Cd Te Te Hg Cd Te I Cl Cl Cs Cs Cl Cl I I Cl Cl Cs Cs Cl Cl I I Cl Cl Cs Cs Cl Cl I I Cl Cl Cs Cs Cl Cl I I Cl Cl Cs Cs Cl Cl I I Cl Cl Cs Cs Cl Cl I I Cl Cl Cs Cs Cl Cl I I Cl Cl Cs Cs Cl Cl I", "substrate_atoms": 80, "positions_from_the_learned_potential_A": [[4.77, 6.88, 7.06], [-0.45, 9.22, 7.87], [-0.44, 4.57, 7.9], [-1.79, 11.52, 7.1], [1.7, 4.58, 9.65], [3.41, 6.88, 9.5], [-3.2, 11.49, 9.54], [1.68, 9.18, 9.65], [-1.63, 11.47, 11.92], [0.0, 4.54, 11.92], [0.0, 9.17, 11.92], [-1.63, 16.1, 11.93], [1.63, 9.17, 14.23], [-3.26, 11.49, 14.23], [3.26, 6.87, 14.23], [1.63, 4.56, 14.24], [-1.63, 16.12, 16.54], [0.0, 9.19, 16.54], [0.0, 4.57, 16.54], [-1.63, 11.51, 16.55], [1.63, 4.58, 18.85], [3.26, 6.89, 18.86], [-3.26, 11.52, 18.86], [1.63, 9.21, 18.86], [-1.63, 11.52, 21.16], [0.0, 4.6, 21.17], [0.0, 9.22, 21.17], [-1.63, 16.16, 21.17], [1.63, 9.23, 23.47], [-3.26, 11.54, 23.48], [3.26, 6.92, 23.48], [1.63, 4.61, 23.48], [4.71, 6.89, 25.92], [6.31, 9.16, 25.63], [0.09, 4.5, 25.87], [-1.55, 11.52, 25.72], [1.37, 4.42, 28.32], [2.67, 6.82, 27.98], [-3.11, 11.79, 28.02], [-4.53, 9.2, 27.53], [-1.75, 6.88, 7.06], [6.07, 9.22, 7.87], [-0.44, 13.81, 7.9], [4.72, 11.52, 7.1], [1.7, 13.82, 9.65], [-3.11, 6.88, 9.5], [3.31, 11.49, 9.54], [-4.84, 9.18, 9.65], [4.89, 11.47, 11.92], [0.0, 13.79, 11.92], [0.0, 18.41, 11.92], [-1.63, 6.86, 11.93], [-4.89, 9.17, 14.23], [3.26, 11.49, 14.23], [-3.26, 6.87, 14.23], [1.63, 13.81, 14.24], [-1.63, 6.88, 16.54], [0.0, 18.44, 16.54], [0.0, 13.81, 16.54], [4.89, 11.51, 16.55], [1.63, 13.82, 18.85], [-3.26, 6.89, 18.86], [3.26, 11.52, 18.86], [-4.89, 9.21, 18.86], [4.89, 11.52, 21.16], [-0.0, 13.84, 21.17], [0.0, 18.46, 21.17], [-1.63, 6.91, 21.17], [-4.89, 9.23, 23.47], [3.26, 11.54, 23.48], [-3.26, 6.92, 23.48], [1.63, 13.86, 23.48], [-1.48, 6.91, 25.69], [0.24, 9.29, 25.93], [-0.1, 13.91, 25.7], [4.78, 11.53, 25.89], [1.74, 13.69, 27.86], [-3.09, 6.72, 27.92], [3.24, 11.1, 28.24], [1.28, 9.16, 28.45], [-4.02, 10.91, 48.94], [1.04, 3.76, 48.86], [-2.53, 8.82, 48.79], [-0.86, 11.07, 46.74], [2.38, 6.27, 46.85], [-4.2, 9.73, 45.33], [2.37, 9.84, 45.61], [-4.19, 12.12, 44.43], [-0.89, 7.54, 44.53], [2.34, 5.24, 43.44], [-0.92, 9.86, 43.44], [-4.18, 8.67, 41.99], [2.33, 8.67, 41.99], [-4.19, 12.1, 40.54], [-0.93, 7.48, 40.54], [2.33, 5.23, 39.56], [-0.93, 9.85, 39.56], [2.34, 7.6, 38.58], [-4.18, 7.6, 38.58], [-4.18, 11.04, 37.13], [-0.92, 6.41, 37.13], [2.33, 5.22, 35.69], [-0.93, 9.84, 35.69], [2.28, 7.55, 34.63], [-4.18, 7.55, 34.61], [2.26, 9.89, 33.57], [-4.19, 9.87, 33.51], [5.46, 8.67, 32.58], [-0.9, 8.83, 32.28], [3.76, 6.68, 30.55], [-2.55, 6.64, 30.36], [0.13, 0.71, 29.37], [-0.76, 15.54, 48.94], [4.3, 8.38, 48.86], [0.73, 13.44, 48.79], [-4.12, 6.44, 46.74], [-0.88, 1.65, 46.85], [-0.94, 14.35, 45.33], [-0.88, 5.21, 45.61], [-0.93, 16.74, 44.43], [2.37, 12.16, 44.53], [5.6, 9.86, 43.44], [2.34, 14.48, 43.44], [-0.92, 13.29, 41.99], [-0.92, 4.05, 41.99], [-0.93, 16.72, 40.54], [2.33, 12.1, 40.54], [5.59, 9.85, 39.56], [2.33, 14.47, 39.56], [-0.92, 2.98, 38.58], [-0.92, 12.23, 38.58], [-0.92, 15.66, 37.13], [2.33, 11.04, 37.13], [5.58, 9.84, 35.69], [2.33, 14.47, 35.69], [-0.9, 2.93, 34.59], [-0.93, 12.17, 34.64], [-0.86, 5.24, 33.5], [-0.92, 14.52, 33.6], [2.42, 4.04, 32.29], [2.32, 13.56, 32.32], [4.14, 11.39, 30.55], [-2.13, 11.24, 30.21], [-0.32, 14.65, 29.47]], "relaxed_positions_A": [[4.77, 6.88, 7.06], [-0.45, 9.22, 7.87], [-0.44, 4.57, 7.9], [-1.79, 11.52, 7.1], [1.7, 4.58, 9.65], [3.41, 6.88, 9.5], [-3.2, 11.49, 9.54], [1.68, 9.18, 9.65], [-1.63, 11.47, 11.92], [0.0, 4.54, 11.92], [0.0, 9.17, 11.92], [-1.63, 16.1, 11.93], [1.63, 9.17, 14.23], [-3.26, 11.49, 14.23], [3.26, 6.87, 14.23], [1.63, 4.56, 14.24], [-1.63, 16.12, 16.54], [0.0, 9.19, 16.54], [0.0, 4.57, 16.54], [-1.63, 11.51, 16.55], [1.63, 4.58, 18.85], [3.26, 6.89, 18.86], [-3.26, 11.52, 18.86], [1.63, 9.21, 18.86], [-1.63, 11.52, 21.16], [0.0, 4.6, 21.17], [0.0, 9.22, 21.17], [-1.63, 16.16, 21.17], [1.63, 9.23, 23.47], [-3.26, 11.54, 23.48], [3.26, 6.92, 23.48], [1.63, 4.61, 23.48], [4.72, 6.9, 25.92], [6.31, 9.17, 25.61], [0.09, 4.5, 25.86], [-1.55, 11.53, 25.72], [1.37, 4.42, 28.32], [2.66, 6.82, 27.96], [-3.13, 11.78, 28.01], [-4.53, 9.18, 27.56], [-1.75, 6.88, 7.06], [6.07, 9.22, 7.87], [-0.44, 13.81, 7.9], [4.72, 11.52, 7.1], [1.7, 13.82, 9.65], [-3.11, 6.88, 9.5], [3.31, 11.49, 9.54], [-4.84, 9.18, 9.65], [4.89, 11.47, 11.92], [0.0, 13.79, 11.92], [0.0, 18.41, 11.92], [-1.63, 6.86, 11.93], [-4.89, 9.17, 14.23], [3.26, 11.49, 14.23], [-3.26, 6.87, 14.23], [1.63, 13.81, 14.24], [-1.63, 6.88, 16.54], [0.0, 18.44, 16.54], [0.0, 13.81, 16.54], [4.89, 11.51, 16.55], [1.63, 13.82, 18.85], [-3.26, 6.89, 18.86], [3.26, 11.52, 18.86], [-4.89, 9.21, 18.86], [4.89, 11.52, 21.16], [0.0, 13.84, 21.17], [0.0, 18.46, 21.17], [-1.63, 6.91, 21.17], [-4.89, 9.23, 23.47], [3.26, 11.54, 23.48], [-3.26, 6.92, 23.48], [1.63, 13.86, 23.48], [-1.47, 6.92, 25.69], [0.25, 9.3, 25.93], [-0.1, 13.92, 25.68], [4.77, 11.54, 25.9], [1.74, 13.67, 27.87], [-3.07, 6.69, 27.9], [3.25, 11.09, 28.26], [1.28, 9.16, 28.47], [-4.02, 10.89, 48.89], [1.03, 3.74, 48.8], [-2.54, 8.79, 48.74], [-0.87, 11.04, 46.69], [2.38, 6.25, 46.79], [-4.21, 9.7, 45.28], [2.37, 9.81, 45.56], [-4.2, 12.09, 44.38], [-0.9, 7.52, 44.48], [2.34, 5.21, 43.39], [-0.92, 9.84, 43.39], [-4.19, 8.65, 41.94], [2.33, 8.65, 41.94], [-4.2, 12.08, 40.49], [-0.94, 7.46, 40.49], [2.33, 5.2, 39.51], [-0.93, 9.83, 39.51], [2.34, 7.58, 38.53], [-4.18, 7.58, 38.53], [-4.19, 11.01, 37.08], [-0.93, 6.39, 37.08], [2.32, 5.2, 35.64], [-0.94, 9.82, 35.64], [2.27, 7.56, 34.62], [-4.18, 7.56, 34.59], [2.27, 9.91, 33.61], [-4.19, 9.88, 33.54], [5.45, 8.65, 32.53], [-0.87, 8.84, 32.19], [3.72, 6.69, 30.58], [-2.52, 6.62, 30.37], [0.12, 0.74, 29.38], [-0.76, 15.51, 48.89], [4.29, 8.36, 48.8], [0.72, 13.42, 48.74], [-4.13, 6.42, 46.69], [-0.88, 1.63, 46.79], [-0.95, 14.32, 45.28], [-0.89, 5.19, 45.56], [-0.94, 16.71, 44.38], [2.36, 12.14, 44.48], [5.6, 9.84, 43.39], [2.34, 14.46, 43.39], [-0.93, 13.27, 41.94], [-0.93, 4.02, 41.94], [-0.94, 16.7, 40.49], [2.32, 12.08, 40.49], [5.59, 9.83, 39.51], [2.33, 14.45, 39.51], [-0.92, 2.96, 38.53], [-0.92, 12.2, 38.53], [-0.93, 15.63, 37.08], [2.33, 11.01, 37.08], [5.58, 9.82, 35.64], [2.32, 14.44, 35.64], [-0.91, 2.94, 34.57], [-0.93, 12.18, 34.62], [-0.89, 5.26, 33.55], [-0.94, 14.52, 33.62], [2.38, 4.04, 32.21], [2.3, 13.58, 32.27], [4.13, 11.39, 30.59], [-2.14, 11.26, 30.23], [-0.3, 14.66, 29.49]], "largest_force_eV_per_A": 0.062}, "notes_on_the_results": {"warnings": ["CsICl₂'s bare levels, and so the dipole, are those of its partly filled plane, and may be far from a real surface's. So may the line-up, where the crystals hardly bond.", "The joined cell has rearranged, moving an atom of I in CsICl₂ by 2.3 Å, and another search could end elsewhere.", "The crystals have begun to react or mix, and the values include that. These atoms have lost at least half of their shortest bonds to their own crystal, and are bonded to the other: 1 Cl of CsICl₂ (from I to Hg) and 1 Cl of CsICl₂ (from I to Cd).", "Alone, the slab of CsICl₂ has rearranged, moving an atom of Cl by 2.3 Å. Its bare levels are that slab's, and the work is measured against it."]}, "run_times": ["structure search with the learned potential PET-MAD and D3 (144 atoms): 423 s on 16 vCPUs (AMD EPYC).", "r²SCAN+rVV10 potentials and edges of a bulk crystal in our DFT code, 2 runs (4 atoms): 4 to 6 s each on 16 vCPUs (AMD EPYC, Intel Xeon).", "HSE06 band edges of a bulk crystal in our DFT code, 2 runs (4 atoms): 6 to 8 s each on 16 vCPUs (AMD EPYC).", "r²SCAN+rVV10 relaxation of a slab in our DFT code, 5 runs (64 to 144 atoms): 78 to 725 s each on 16 vCPUs (AMD EPYC).", "r²SCAN+rVV10 single point of a slab in our DFT code, 5 runs (64 to 144 atoms): 37 to 196 s each on 16 vCPUs (AMD EPYC)."]}